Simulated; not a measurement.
{"property": "how strain changes a point defect's energies", "host": "silicon", "formula": "Si", "defect": "In on a site of Si paired with N on a site of Si", "symbol": "In_Si–N_Si", "method": "Plane-wave PAW DFT, in a supercell of 256 sites with one k-point away from Γ, Gaussian smearing of 0.01 eV and no symmetry, at 0 K and without vibrations, dispersion or spin–orbit coupling. Each charge starts from its own lowest site, structure and spin, which a search of many sites, rebonded shapes and random moves had found in r²SCAN and HSE06, without strain and with an older build. HSE06 relaxed the atoms to 0.005 eV/Å without strain, and to 0.01 at each strain of the series. DD-r²SCAN and r²SCAN each moved the atoms again, without strain. Each method has its own lattice and elastic constants, and its cutoff's middle is 510 eV in HSE06, 570 eV in DD-r²SCAN and 570 eV in r²SCAN. DD-r²SCAN is a dielectric-dependent global hybrid on r²SCAN, whose 8.5% of exact exchange is the inverse of r²SCAN's optical permittivity. G₀W₀ gives only the slope of the host's gap, on r²SCAN's orbitals and lattice and among 6×6×6 k-points, and warned that its gap or screening isn't converged. Each relaxed cell was searched for lower electronic states. A strained one starts from the unstrained structure and magnetic order, so another form may come lower under strain. Dipoles come from the stress less the perfect supercell's, averaged over the defect's own symmetry.", "known_error": "Against measurements, and as a share of their mean size, HSE06 missed the volumes of 12 dopants in Si, Ge, GaAs and diamond by 20% on average, the pressure shifts of 16 levels in Si, Ge, GaAs and InP by 19%, and the traceless dipoles of 6 defects in Si and diamond by 26%, with every clear sign right. Most of those levels' shifts are largely the band's own. No other host was checked, and so no oxide or nitride.", "definitions": "Strain and stress are positive in tension. The conventional cell's a lies along x and its b in the plane of x and y, and tensors are listed as xx, yy, zz, yz, xz and xy. The elastic dipole is minus the formation energy's slope in the strain, with the atoms' chemical potentials fixed. The relaxation volume is that energy's slope in the pressure, where 1 Å³ is 6.24 meV/GPa. It's the crystal's change of volume at a fixed number of sites. An atom's listed neighbours are only its nearest, and may leave out bonds that are over about a tenth longer. Under biaxial strain the crystal is a film on the named plane with a free face, and under uniaxial stress a bar along the named direction with free sides, both by linear elasticity. Slopes are for the printed orientation under each equivalent plane or direction. The series takes at each sign the one that lowers the energy most, as if the defect could turn.", "notes": [], "host_crystal": {"space_group": "Fd-3m", "a_b_c_Å": {"HSE06": [5.439, 5.439, 5.439], "DD-r²SCAN": [5.438, 5.438, 5.438], "r²SCAN": [5.444, 5.444, 5.444]}, "volume_per_atom_Å3": {"HSE06": 20.11, "DD-r²SCAN": 20.1, "r²SCAN": 20.17}, "bulk_modulus_GPa": {"HSE06": 98, "DD-r²SCAN": 99, "r²SCAN": 97}, "elastic_constants_in_HSE06_GPa": {"C11": 169, "C12": 63, "C44": 81}, "band_gap_eV": {"HSE06": 1.14, "DD-r²SCAN": 1.13, "r²SCAN": 0.77}, "gap_under_pressure_meV_per_GPa": {"HSE06": -17.8, "DD-r²SCAN": -17.0, "r²SCAN": -17.7, "G₀W₀": -15.4}}, "states": [{"charge": 0, "net_spin_μB": 0, "structure_in_HSE06": {"point_group_within_0.04_Å": "3m", "in_words": "One N has 3 Si at 1.90 Å, and lies 0.33 Å from a site of Si, which in the perfect crystal has 4 neighbours at a mean 2.35 Å. One In has 1 N at 2.50 Å and 3 Si at 2.55 Å, and lies 0.18 Å from a site of Si, which in the perfect crystal has 4 neighbours at a mean 2.35 Å. The host's other largest moves are Si by 0.37 Å, Si by 0.37 Å and Si by 0.37 Å.", "nearest_atoms_Å": ["In -0.72 0.72 0.72", "N 0.72 -0.72 -0.72", "Si -0.55 -1.73 -1.73", "Si 1.73 0.55 -1.72", "Si 1.73 -1.73 0.55", "Si 0.65 2.24 2.24", "Si -2.24 2.24 -0.65", "Si -2.24 -0.65 2.24"]}, "Bader_charges_and_volumes_in_HSE06": "N -2.20 e and 17.4 Å³; In +0.52 e and 23.1 Å³", "elastic_dipole_eV": {"HSE06": [-8.6, -8.6, -8.6, 1.1, -1.1, -1.1], "DD-r²SCAN": [-8.5, -8.5, -8.5, 1.1, -1.1, -1.1], "r²SCAN": [-8.2, -8.2, -8.2, 1.0, -1.0, -1.0]}, "relaxation_volume_Å3": {"HSE06": -14.0, "DD-r²SCAN": -13.7, "r²SCAN": -13.5}, "slopes_of_the_formation_energy": {"meV_per_%_of_biaxial_strain": {"(0 0 1), (0 1 0), (1 0 0)": {"HSE06": 108, "DD-r²SCAN": 107, "r²SCAN": 103}}, "meV_per_%_of_strain_under_uniaxial_stress": {"[1 1 0], [1 0 1], [0 1 -1]": {"HSE06": 62, "DD-r²SCAN": 61, "r²SCAN": 59}, "[1 -1 0], [1 0 -1], [0 1 1]": {"HSE06": 39, "DD-r²SCAN": 39, "r²SCAN": 38}}}}], "agreement_of_the_methods": "Each of the defect's volumes and slopes has 3 methods. Of the 4 that aren't close to zero, they agree on every sign, and their range is a median 4% of the largest size.", "series_in_HSE06": {"hydrostatic_pressure": {"volume_change_%": [-1.5, 0.0, 1.5], "pressure_GPa": [1.52, 0.0, -1.42], "band_gap_eV": [1.109, 1.136, 1.162], "charge_0": {"change_in_formation_energy_meV": [-133, 0, 124], "mean_distance_from_N_to_its_3_nearest_Si_Å": [1.896, 1.904, 1.911], "mean_distance_from_In_to_its_1_nearest_N_Å": [2.463, 2.501, 2.541]}}, "biaxial_strain_on_(0 0 1)_unless_another_is_named": {"strain_%": [-2.0, -1.0, 0.0, 1.0, 2.0], "stress_GPa": [-3.92, -1.9, 0.0, 1.8, 3.49], "volume_change_per_unit_strain": 1.26, "band_gap_eV": [0.89, 1.015, 1.136, 0.965, 0.8], "charge_0": {"change_in_formation_energy_meV": [-243, -115, 0, 101, 189], "mean_distance_from_N_to_its_3_nearest_Si_Å": [1.891, 1.897, 1.904, 1.911, 1.915], "mean_distance_from_In_to_its_1_nearest_N_Å": [2.448, 2.474, 2.501, 2.528, 2.579]}}, "uniaxial_stress_along_[1 1 0]_unless_another_is_named": {"strain_%": [-1.0, 0.0, 1.0], "stress_GPa": [-1.76, 0.0, 1.7], "volume_change_per_unit_strain": 0.59, "band_gap_eV": [1.027, 1.136, 1.048], "charge_0": {"direction": ["[1 1 0]", null, "[1 -1 0]"], "change_in_formation_energy_meV": [-64, 0, 36], "mean_distance_from_N_to_its_3_nearest_Si_Å": [1.899, 1.904, 1.905], "mean_distance_from_In_to_its_1_nearest_N_Å": [2.494, 2.501, 2.528]}}}, "run_times": ["HSE06 relaxation and search for lower states of the perfect supercell, in the DFT code (256 atoms): 48 s on one H200.", "HSE06 relaxation and search for lower states, in the DFT code (256 atoms): 52 s on one H100.", "HSE06 relaxations and searches for lower states under strain of the perfect supercell, in the DFT code, 4 runs (256 atoms): 83 to 147 s each on one H200.", "HSE06 relaxations and searches for lower states under strain, in the DFT code (256 atoms): 357 s on one H100.", "DD-r²SCAN relaxation and search for lower states of the perfect supercell, in the DFT code (256 atoms): 62 s on one H200.", "DD-r²SCAN relaxation and search for lower states, in the DFT code (256 atoms): 66 s on one H100.", "r²SCAN relaxation and search for lower states of the perfect supercell, in the DFT code (256 atoms): 229 s on 16 vCPUs (AMD EPYC).", "r²SCAN relaxation and search for lower states, in the DFT code (256 atoms): 257 s on 16 vCPUs (Intel Xeon)."]}